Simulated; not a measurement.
{"material": "Pnma PtSi(100) on P6₃mc AlN(10-10)", "family": "metals on semiconductors and insulators", "design": {"substrate": "AlN", "film": "PtSi", "fit": 1}, "method": "One abrupt interface between two stoichiometric slabs in vacuum, at 0 K, with the film strained to the substrate. Indices are on the axes of each space group's standard setting. Each crystal was relaxed beforehand in r²SCAN+rVV10 in VASP. The learned potential PET-MAD ranked its faces and endings, and with D3 chose the arrangement, and but for magnetic metals and some other magnets set the film's thinning and inner displacements and each slab's far face, which DFT holds as they are. r²SCAN+rVV10 in our DFT code (PAW, 480 eV, dipole correction) relaxed up to 6 Å on each side of the interface, and the same atoms of each slab alone, for up to three pairs of endings. The values are those of the pair with the highest work of separation less the cost of its two cuts, which is the potential's less what the bare slabs gain in DFT. Band edges are those of the unstrained bulk crystals in HSE06, plus any spin–orbit shift from r²SCAN in VASP, lined up by the atoms' potentials in each slab's middle, and followed to the interface along any field there.", "check_against_measurements": {"summary": "The barriers were compared with published measurements on 249 pairs, whatever face was measured and with a pair's two barriers related by its measured gap, and were 0.45 eV off for electrons and 0.53 for holes (root mean square), with the largest misses on wide gaps. Their differences between two substrates under one metal beat predicting none, though for electrons only narrowly without the gaps of over 5 eV, but those between two metals on one substrate didn't: they were 0.44 eV off against 0.38, though 70% of those measured at 0.2 eV or more had the right sign. The works were compared with those of 62 pairs, mostly from liquid drops on ceramics or glass and then raised by 28% (the median by which the solid metals' calculated surface energies exceed their liquids' measured surface tensions), and were 0.76 J/m² too high on average, most of all on nitrides, SiC and diamond, and their differences were worse than predicting none (1.04 against 0.54 J/m²). The dipole is unchecked. Where two metals' barriers were calculated to differ by 0.65 eV or more, the measured difference was typically a third of that, so a ranking of metals is the calculation's, and may not hold in real contacts. The 25 electron barriers that were calculated at 0.6 eV or less, with 1.5 eV or more for holes, were 0.5 eV too low on average. About a fifth of the library was added after this comparison: most of its magnets, ordered alloys and semimetals, every crystal of over 24 atoms, and those with Pr, Nd or a noble gas. Eleven electron barriers with those metals, seven of them Cr's, were then 0.77 eV off, or 0.43 without Cr on BN, which was 2.2 eV too low. Three more were stopped unfinished.", "properties": {"electron barrier": {"bar": "missed, with an error in a change of substrate of 0.63 eV, against a bar of 0.40 and 1.31 for predicting no change", "least_change_taken_as_resolved": "0.65 eV"}, "hole barrier": {"bar": "missed, with an error in a change of substrate of 0.80 eV, against a bar of 0.40 and 1.71 for predicting no change", "least_change_taken_as_resolved": "0.8 eV"}}, "failed": {"a barrier's change between two metals on one substrate": "an error of 0.44 eV, against a bar of 0.40 and 0.38 for predicting no change", "work of separation": "an error in a change of 1.04 J/m², against a bar of 0.45 and 0.54 for predicting no change"}}, "known_limit": "Against measurements of liquid metals on crystals with a gap, this method's works of separation did worse than predicting no change. They are those of ideal, clean faces, and can be many times the measured ones, above all on diamond, SiC and nitrides.", "warnings": ["Nothing tests how far the two crystals would react in time, or whether this interface could be grown. Other faces, endings or oxygen contents can give very different values."], "substrate": {"formula": "AlN", "space_group": "P6_3mc", "lattice_lengths_A": [3.102, 3.102, 4.972], "face": "(10-10)", "cells_in_the_ending": 1, "outer_planes_before_relaxing": "AlN, AlN at 0.9 Å, AlN at 2.7 Å", "on_the_relaxed_bare_face": "each element's outermost atom lies at a depth of 0.0 Å for N and 0.2 Å for Al", "hse06_gap_eV": 5.64, "r2scan_rvv10_gap_without_spin_orbit_coupling_eV": 4.88, "spin_orbit_coupling_included": false, "bare_ionisation_energy_eV": 6.85, "bare_electron_affinity_eV": 1.21}, "film": {"formula": "PtSi", "space_group": "Pnma", "lattice_lengths_A": [5.611, 3.606, 5.932], "face": "(100)", "cells_in_the_ending": 1, "outer_planes_before_relaxing": "Si, Pt₂ at 1.0 Å, Si at 2.0 Å, Si at 2.8 Å", "on_the_relaxed_bare_face": "each element's outermost atom lies at a depth of 0.0 Å for Si and 0.8 Å for Pt", "note": "The lattice lengths are the unstrained crystal's, and the bare levels the strained film's.", "bare_work_function_eV": 5.05}, "fit": "4 cells of PtSi(100) on 6 of AlN(10-10), with [001] along [1-210], in 92.5 Å² and 248 atoms; the film is strained by +4.6% and +3.4% in the plane and −3.9% along its normal", "values": {"electron_barrier_eV": 3.03, "hole_barrier_eV": 2.61, "work_of_separation_J_per_m2": 2.2, "shortest_distance_across_A": 1.76, "interface_dipole_eV": 0.81}, "standard_errors": {}, "definitions": {"electron_barrier_eV": "The substrate's conduction edge less the Fermi level.", "hole_barrier_eV": "The Fermi level less the substrate's valence edge.", "work_of_separation_J_per_m2": "The energy to part the interface into two relaxed slabs, with the film still strained.", "shortest_distance_across_A": "The shortest distance between an atom of the substrate and one of the film.", "interface_dipole_eV": "How far joining raises the film's levels against the substrate's, from where a common vacuum level puts them."}, "search": ["the learned potential PET-MAD, with D3's dispersion, relaxed 32 placings, and has a work of separation of 2.28 J/m² for this one", "AlN ends, before relaxing and in one cell of its face, in AlN, AlN at 0.9 Å, AlN at 2.7 Å", "PtSi ends, before relaxing and in one cell of its face, in Si, Pt₂ at 1.0 Å, Si at 2.0 Å, Si at 2.8 Å"], "other_endings": [], "bonding": "shortest distance across 1.76 Å (Si–N, the film's atom first); contacts within 1.17 times their covalent radii and 0.7 Å of both atoms' shortest: Si–N 3.2 per nm² at 1.76–1.80 Å, Pt–N 1.1 per nm² at 2.31 Å, Si–Al 2.2 per nm² at 2.37–2.46 Å, Pt–Al 5.4 per nm² at 2.57–2.66 Å", "structure": {"cell_A": [[6.203, 0.0, 0.0], [0.0, 14.915, 0.0], [0.0, 0.0, 44.8]], "symbols": "Al N Al N Al N Al N Al N Al N Al N Al N Al N Al N Al N Al N Al N Al N Al N Al N Al N Al N Al N Al N Al N Al N Al N Al N Al N Al N Al N Al N Al N Al N Al N Al N Al N Al N Al N Al N Al N Al N Al N Al N Al N Al N Al N Al N Al N Al N Al N Al N Al N Al N Al N Al N Al N Al N Al N Al N Al N Al N Al N Al N Al N Al N Al N Al N Al N Al N Al N Al N Al N Al N Al N Al N Al N Al N Al N Al N Al N Al N Al N Al N Al N Al N Al N Al N Si Pt Pt Si Si Pt Pt Si Si Pt Pt Si Si Pt Pt Si Si Pt Pt Si Si Pt Pt Si Si Pt Pt Si Si Pt Pt Si Si Pt Pt Si Si Pt Pt Si Si Pt Pt Si Si Pt Pt Si Si Pt Pt Si Si Pt Pt Si Si Pt Pt Si Si Pt Pt Si Si Pt Pt Si Si Pt Pt Si Si Pt Pt Si Si Pt Pt Si", "substrate_atoms": 168, "positions_from_the_learned_potential_A": [[3.1, 4.84, 7.08], [3.1, 3.09, 6.89], [1.55, 2.5, 7.65], [1.55, 0.6, 7.72], [1.55, 4.95, 9.56], [1.55, 3.06, 9.53], [6.2, 2.49, 10.41], [6.2, 0.59, 10.41], [3.1, 4.96, 12.21], [3.1, 3.07, 12.21], [1.55, 2.48, 13.1], [1.55, 0.58, 13.1], [1.55, 4.96, 14.89], [1.55, 3.07, 14.89], [0.0, 2.48, 15.79], [0.0, 0.58, 15.79], [3.1, 4.96, 17.58], [3.1, 3.07, 17.58], [1.55, 2.48, 18.48], [1.55, 0.58, 18.48], [1.56, 4.97, 20.28], [1.56, 3.07, 20.27], [0.02, 2.47, 21.14], [0.01, 0.57, 21.13], [3.12, 4.96, 23.04], [3.1, 3.04, 22.99], [1.55, 2.4, 23.96], [1.56, 0.52, 23.83], [3.1, 9.81, 7.08], [3.1, 8.06, 6.89], [1.55, 7.48, 7.65], [1.55, 5.58, 7.72], [1.55, 9.92, 9.56], [1.55, 8.04, 9.53], [6.2, 7.46, 10.41], [6.2, 5.56, 10.41], [3.1, 9.94, 12.21], [3.1, 8.04, 12.21], [1.55, 7.45, 13.1], [1.55, 5.55, 13.1], [1.55, 9.94, 14.89], [1.55, 8.04, 14.89], [0.0, 7.45, 15.79], [0.0, 5.55, 15.79], [3.1, 9.94, 17.58], [3.1, 8.04, 17.58], [1.55, 7.45, 18.48], [1.55, 5.55, 18.48], [1.55, 9.93, 20.24], [1.54, 8.03, 20.27], [6.2, 7.44, 21.15], [0.01, 5.54, 21.18], [3.03, 9.98, 22.96], [3.04, 8.11, 22.92], [1.54, 7.43, 23.79], [1.58, 5.6, 23.79], [3.1, 14.78, 7.08], [3.1, 13.03, 6.89], [1.55, 12.45, 7.65], [1.55, 10.55, 7.72], [1.55, 14.89, 9.56], [1.55, 13.01, 9.53], [6.2, 12.43, 10.41], [6.2, 10.53, 10.41], [3.1, 14.91, 12.21], [3.1, 13.01, 12.21], [1.55, 12.42, 13.1], [1.55, 10.52, 13.1], [1.55, 14.91, 14.89], [1.55, 13.01, 14.89], [0.0, 12.42, 15.79], [0.0, 10.52, 15.79], [3.1, 14.91, 17.58], [3.1, 13.01, 17.58], [1.55, 12.42, 18.48], [1.55, 10.52, 18.48], [1.57, 14.91, 20.25], [1.54, 13.02, 20.26], [6.2, 12.41, 21.13], [6.2, 10.53, 21.14], [3.07, 14.86, 22.94], [3.06, 12.99, 22.9], [1.54, 12.49, 23.91], [1.52, 10.6, 23.91], [6.2, 4.84, 7.08], [6.2, 3.09, 6.89], [4.65, 2.5, 7.65], [4.65, 0.6, 7.72], [4.65, 4.95, 9.56], [4.65, 3.06, 9.53], [3.1, 2.49, 10.41], [3.1, 0.59, 10.41], [6.2, 4.96, 12.21], [6.2, 3.07, 12.21], [4.65, 2.48, 13.1], [4.65, 0.58, 13.1], [4.65, 4.96, 14.89], [4.65, 3.07, 14.89], [3.1, 2.48, 15.79], [3.1, 0.58, 15.79], [6.2, 4.96, 17.58], [6.2, 3.07, 17.58], [4.65, 2.48, 18.48], [4.65, 0.58, 18.48], [4.66, 4.95, 20.27], [4.66, 3.06, 20.28], [3.1, 2.48, 21.16], [3.12, 0.59, 21.18], [0.06, 4.95, 22.98], [0.03, 3.04, 22.96], [4.66, 2.36, 23.74], [4.72, 0.44, 23.8], [6.2, 9.81, 7.08], [6.2, 8.06, 6.89], [4.65, 7.48, 7.65], [4.65, 5.58, 7.72], [4.65, 9.92, 9.56], [4.65, 8.04, 9.53], [3.1, 7.46, 10.41], [3.1, 5.56, 10.41], [6.2, 9.94, 12.21], [6.2, 8.04, 12.21], [4.65, 7.45, 13.1], [4.65, 5.55, 13.1], [4.65, 9.94, 14.89], [4.65, 8.04, 14.89], [3.1, 7.45, 15.79], [3.1, 5.55, 15.79], [6.2, 9.94, 17.58], [6.2, 8.04, 17.58], [4.65, 7.45, 18.48], [4.65, 5.55, 18.48], [4.64, 9.92, 20.26], [4.65, 8.03, 20.28], [3.09, 7.44, 21.15], [3.13, 5.54, 21.21], [0.05, 9.98, 22.91], [0.0, 8.11, 22.95], [4.6, 7.65, 23.76], [4.74, 5.71, 23.86], [6.2, 14.78, 7.08], [6.2, 13.03, 6.89], [4.65, 12.45, 7.65], [4.65, 10.55, 7.72], [4.65, 14.89, 9.56], [4.65, 13.01, 9.53], [3.1, 12.43, 10.41], [3.1, 10.53, 10.41], [6.2, 14.91, 12.21], [6.2, 13.01, 12.21], [4.65, 12.42, 13.1], [4.65, 10.52, 13.1], [4.65, 14.91, 14.89], [4.65, 13.01, 14.89], [3.1, 12.42, 15.79], [3.1, 10.52, 15.79], [6.2, 14.91, 17.58], [6.2, 13.01, 17.58], [4.65, 12.42, 18.48], [4.65, 10.52, 18.48], [4.65, 14.91, 20.25], [4.64, 13.0, 20.27], [3.07, 12.41, 21.12], [3.08, 10.53, 21.16], [0.09, 14.85, 22.88], [6.18, 12.98, 22.94], [4.58, 12.42, 23.74], [4.66, 10.53, 23.73], [0.06, 1.13, 37.91], [1.32, 2.99, 37.1], [4.0, 1.12, 37.03], [5.21, 2.99, 36.18], [2.08, 1.13, 35.51], [0.71, 2.99, 34.36], [4.38, 1.11, 34.3], [3.05, 2.98, 33.4], [0.0, 1.12, 32.68], [1.31, 2.98, 31.67], [3.86, 1.13, 31.66], [5.17, 2.97, 30.63], [2.08, 1.06, 30.0], [0.78, 2.98, 29.09], [4.49, 1.01, 29.03], [3.07, 2.94, 28.24], [6.09, 1.0, 27.19], [1.13, 2.85, 26.43], [3.55, 1.39, 26.44], [5.05, 3.22, 25.93], [0.06, 4.85, 37.91], [1.32, 6.72, 37.1], [4.0, 4.85, 37.03], [5.21, 6.72, 36.18], [2.08, 4.86, 35.51], [0.71, 6.72, 34.36], [4.38, 4.84, 34.3], [3.05, 6.7, 33.4], [0.0, 4.85, 32.68], [1.31, 6.71, 31.67], [3.86, 4.86, 31.66], [5.17, 6.7, 30.63], [2.11, 4.87, 30.02], [0.82, 6.72, 29.01], [4.53, 4.89, 28.99], [3.09, 6.68, 27.9], [0.2, 4.87, 27.36], [1.19, 6.79, 26.2], [3.22, 4.62, 26.54], [4.94, 6.0, 25.6], [0.06, 8.58, 37.91], [1.32, 10.45, 37.1], [4.0, 8.58, 37.03], [5.21, 10.45, 36.18], [2.08, 8.58, 35.51], [0.71, 10.45, 34.36], [4.38, 8.57, 34.3], [3.05, 10.43, 33.4], [0.0, 8.58, 32.68], [1.31, 10.43, 31.67], [3.86, 8.59, 31.66], [5.17, 10.43, 30.63], [2.11, 8.62, 29.93], [0.82, 10.46, 28.85], [4.44, 8.67, 28.95], [3.14, 10.45, 27.65], [0.02, 8.56, 27.2], [1.08, 10.43, 26.08], [4.02, 8.23, 26.22], [4.84, 10.34, 25.46], [0.06, 12.31, 37.91], [1.32, 14.17, 37.1], [4.0, 12.31, 37.03], [5.21, 14.18, 36.18], [2.08, 12.31, 35.51], [0.71, 14.18, 34.36], [4.38, 12.3, 34.3], [3.05, 14.16, 33.4], [0.0, 12.31, 32.68], [1.31, 14.16, 31.67], [3.86, 12.31, 31.66], [5.17, 14.16, 30.63], [2.11, 12.31, 29.89], [0.77, 14.19, 28.91], [4.44, 12.29, 28.95], [3.01, 14.22, 27.77], [0.02, 12.35, 27.14], [1.18, 14.07, 25.96], [3.95, 12.5, 26.21], [4.93, 14.59, 25.41]], "relaxed_positions_A": [[3.1, 4.84, 7.08], [3.1, 3.09, 6.89], [1.55, 2.5, 7.65], [1.55, 0.6, 7.72], [1.55, 4.95, 9.56], [1.55, 3.06, 9.53], [6.2, 2.49, 10.41], [6.2, 0.59, 10.41], [3.1, 4.96, 12.21], [3.1, 3.07, 12.21], [1.55, 2.48, 13.1], [1.55, 0.58, 13.1], [1.55, 4.96, 14.89], [1.55, 3.07, 14.89], [0.0, 2.48, 15.79], [0.0, 0.58, 15.79], [3.1, 4.96, 17.58], [3.1, 3.07, 17.58], [1.55, 2.48, 18.48], [1.55, 0.58, 18.48], [1.57, 4.97, 20.29], [1.57, 3.07, 20.27], [0.02, 2.48, 21.16], [0.01, 0.58, 21.15], [3.13, 4.97, 23.06], [3.11, 3.05, 23.01], [1.55, 2.4, 23.99], [1.57, 0.54, 23.82], [3.1, 9.81, 7.08], [3.1, 8.06, 6.89], [1.55, 7.48, 7.65], [1.55, 5.58, 7.72], [1.55, 9.92, 9.56], [1.55, 8.04, 9.53], [6.2, 7.46, 10.41], [6.2, 5.56, 10.41], [3.1, 9.94, 12.21], [3.1, 8.04, 12.21], [1.55, 7.45, 13.1], [1.55, 5.55, 13.1], [1.55, 9.94, 14.89], [1.55, 8.04, 14.89], [0.0, 7.45, 15.79], [0.0, 5.55, 15.79], [3.1, 9.94, 17.58], [3.1, 8.04, 17.58], [1.55, 7.45, 18.48], [1.55, 5.55, 18.48], [1.55, 9.93, 20.26], [1.54, 8.03, 20.26], [6.2, 7.45, 21.17], [0.0, 5.55, 21.17], [3.01, 10.0, 22.96], [3.0, 8.13, 22.89], [1.52, 7.45, 23.85], [1.58, 5.63, 23.75], [3.1, 14.78, 7.08], [3.1, 13.03, 6.89], [1.55, 12.45, 7.65], [1.55, 10.55, 7.72], [1.55, 14.89, 9.56], [1.55, 13.01, 9.53], [6.2, 12.43, 10.41], [6.2, 10.53, 10.41], [3.1, 14.91, 12.21], [3.1, 13.01, 12.21], [1.55, 12.42, 13.1], [1.55, 10.52, 13.1], [1.55, 14.91, 14.89], [1.55, 13.01, 14.89], [0.0, 12.42, 15.79], [0.0, 10.52, 15.79], [3.1, 14.91, 17.58], [3.1, 13.01, 17.58], [1.55, 12.42, 18.48], [1.55, 10.52, 18.48], [1.57, 14.92, 20.27], [1.54, 13.02, 20.26], [6.2, 12.42, 21.15], [6.21, 10.53, 21.14], [3.08, 14.86, 22.97], [3.06, 12.99, 22.93], [1.54, 12.49, 23.95], [1.54, 10.63, 23.89], [6.2, 4.84, 7.08], [6.2, 3.09, 6.89], [4.65, 2.5, 7.65], [4.65, 0.6, 7.72], [4.65, 4.95, 9.56], [4.65, 3.06, 9.53], [3.1, 2.49, 10.41], [3.1, 0.59, 10.41], [6.2, 4.96, 12.21], [6.2, 3.07, 12.21], [4.65, 2.48, 13.1], [4.65, 0.58, 13.1], [4.65, 4.96, 14.89], [4.65, 3.07, 14.89], [3.1, 2.48, 15.79], [3.1, 0.58, 15.79], [6.2, 4.96, 17.58], [6.2, 3.07, 17.58], [4.65, 2.48, 18.48], [4.65, 0.58, 18.48], [4.66, 4.96, 20.28], [4.66, 3.06, 20.28], [3.1, 2.49, 21.19], [3.12, 0.59, 21.18], [0.06, 4.97, 22.98], [0.03, 3.05, 22.95], [4.68, 2.36, 23.73], [4.73, 0.43, 23.84], [6.2, 9.81, 7.08], [6.2, 8.06, 6.89], [4.65, 7.48, 7.65], [4.65, 5.58, 7.72], [4.65, 9.92, 9.56], [4.65, 8.04, 9.53], [3.1, 7.46, 10.41], [3.1, 5.56, 10.41], [6.2, 9.94, 12.21], [6.2, 8.04, 12.21], [4.65, 7.45, 13.1], [4.65, 5.55, 13.1], [4.65, 9.94, 14.89], [4.65, 8.04, 14.89], [3.1, 7.45, 15.79], [3.1, 5.55, 15.79], [6.2, 9.94, 17.58], [6.2, 8.04, 17.58], [4.65, 7.45, 18.48], [4.65, 5.55, 18.48], [4.64, 9.93, 20.27], [4.64, 8.04, 20.28], [3.08, 7.44, 21.15], [3.13, 5.54, 21.2], [0.07, 10.0, 22.94], [-0.01, 8.13, 22.96], [4.56, 7.69, 23.73], [4.74, 5.76, 23.84], [6.2, 14.78, 7.08], [6.2, 13.03, 6.89], [4.65, 12.45, 7.65], [4.65, 10.55, 7.72], [4.65, 14.89, 9.56], [4.65, 13.01, 9.53], [3.1, 12.43, 10.41], [3.1, 10.53, 10.41], [6.2, 14.91, 12.21], [6.2, 13.01, 12.21], [4.65, 12.42, 13.1], [4.65, 10.52, 13.1], [4.65, 14.91, 14.89], [4.65, 13.01, 14.89], [3.1, 12.42, 15.79], [3.1, 10.52, 15.79], [6.2, 14.91, 17.58], [6.2, 13.01, 17.58], [4.65, 12.42, 18.48], [4.65, 10.52, 18.48], [4.66, 14.91, 20.27], [4.65, 13.01, 20.27], [3.08, 12.42, 21.14], [3.09, 10.54, 21.15], [0.1, 14.85, 22.92], [6.18, 12.97, 22.96], [4.59, 12.41, 23.79], [4.65, 10.52, 23.75], [0.02, 1.17, 38.02], [1.29, 3.03, 37.2], [3.96, 1.17, 37.14], [5.17, 3.03, 36.29], [2.04, 1.17, 35.62], [0.67, 3.03, 34.47], [4.34, 1.15, 34.41], [3.02, 3.02, 33.51], [-0.03, 1.16, 32.79], [1.27, 3.02, 31.78], [3.82, 1.17, 31.77], [5.14, 3.01, 30.74], [2.12, 1.24, 30.06], [0.76, 3.21, 29.21], [4.58, 1.13, 29.15], [3.02, 2.99, 28.28], [6.15, 1.0, 27.23], [1.18, 2.91, 26.49], [3.55, 1.36, 26.55], [5.1, 3.12, 25.94], [0.02, 4.89, 38.02], [1.29, 6.76, 37.2], [3.96, 4.89, 37.14], [5.17, 6.76, 36.29], [2.04, 4.9, 35.62], [0.67, 6.76, 34.47], [4.34, 4.88, 34.41], [3.02, 6.74, 33.51], [-0.03, 4.89, 32.79], [1.27, 6.75, 31.78], [3.82, 4.9, 31.77], [5.14, 6.74, 30.74], [2.09, 5.04, 30.06], [0.69, 6.94, 29.12], [4.54, 4.93, 29.16], [2.99, 6.68, 28.04], [0.05, 4.84, 27.44], [1.09, 6.65, 26.29], [3.4, 4.67, 26.6], [4.95, 6.09, 25.56], [0.02, 8.62, 38.02], [1.29, 10.49, 37.2], [3.96, 8.62, 37.14], [5.17, 10.49, 36.29], [2.04, 8.62, 35.62], [0.67, 10.49, 34.47], [4.34, 8.61, 34.41], [3.02, 10.47, 33.51], [-0.03, 8.62, 32.79], [1.27, 10.47, 31.78], [3.82, 8.63, 31.77], [5.14, 10.47, 30.74], [2.03, 8.81, 29.98], [0.83, 10.83, 28.95], [4.35, 8.67, 29.04], [3.05, 10.45, 27.66], [-0.18, 8.41, 27.25], [0.95, 9.98, 26.03], [3.79, 8.2, 26.22], [4.79, 10.26, 25.49], [0.02, 12.35, 38.02], [1.29, 14.22, 37.2], [3.96, 12.35, 37.14], [5.17, 14.22, 36.29], [2.04, 12.35, 35.62], [0.67, 14.22, 34.47], [4.34, 12.34, 34.41], [3.02, 14.2, 33.51], [-0.03, 12.35, 32.79], [1.27, 14.2, 31.78], [3.82, 12.35, 31.77], [5.14, 14.2, 30.74], [2.13, 12.51, 29.96], [0.82, 14.44, 29.06], [4.44, 12.41, 29.07], [3.03, 14.22, 27.86], [0.17, 12.11, 26.97], [1.21, 13.99, 26.05], [4.08, 12.47, 26.31], [4.94, 14.61, 25.47]], "largest_force_eV_per_A": 0.06}, "run_times": ["structure search with the learned potential PET-MAD and D3 (248 atoms): 1,088 s on 16 vCPUs (AMD EPYC).", "r²SCAN+rVV10 potentials and edges of a bulk crystal in our DFT code (4 atoms): 4 s on 16 vCPUs (AMD EPYC).", "HSE06 band edges of a bulk crystal in our DFT code (4 atoms): 8 s on 16 vCPUs (Intel Xeon).", "r²SCAN+rVV10 relaxation of a slab in our DFT code, 3 runs (80 to 248 atoms): 195 to 2,391 s each on 16 vCPUs (AMD EPYC, Intel Xeon).", "r²SCAN+rVV10 single point of a slab in our DFT code, 3 runs (80 to 248 atoms): 60 to 480 s each on 16 vCPUs (AMD EPYC)."]}